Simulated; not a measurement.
{"title": "Ordered monolayers of R–COOH (R = ethyl) on bare wurtzite ZnO(10-10)", "method": "Plane-wave PAW DFT in VASP 6.6.1, at 0 K with no vibrations. rev-vdW-DF2 relaxed the structures, and r²SCAN+rVV10, optB88-vdW and BEEF-vdW are single points on those. The three vdW-DFs use VASP's recommended PAW datasets at 500 eV, and r²SCAN+rVV10 harder ones at 600 eV. The single points have real-space projectors, a dipole correction and on a metal a finer mesh of k-points than the relaxations. Smearing is Gaussian, of 0.15 eV on a metal and otherwise 0.03, and energies are extrapolated to none. At each density, rigid molecules with extended chains were packed from random starts, the learned potential PET-MAD-S with D3 relaxed and varied the best of those, and DFT relaxed the lowest few. The free molecule is the lowest of up to four conformers, with its chain extended. A second search on the potential began from the lowest arrangements of the heads and their protons that it had found with ethyl tails.", "known_errors": "This kind of calculation missed our marks against measured monolayers, each of which was compared at its measured density, or else at the one with the lowest energy per molecule. For 33 layers the change of work function was off by 0.5 to 0.6 eV (69 to 87%, by the functional), mostly too negative, which is about as poor as guessing one value. Only 8 of those were measured from a clean face, and there rev-vdW-DF2 was off by 0.4 eV (56%). The tilts of 22 were off by 23° (109%), mostly too large. The thicknesses of 13 were off by 18%, and the densities of 18 by 19%, both mostly too small. The energies are unchecked. A second, harder search of 55 random layers found a packing over 0.1 eV lower for 3 of them, by up to 0.3 eV (16%). It moved their changes of work function, which depend strongly on the packing, by about 0.14 eV (12%) on average, and by up to 1.6 eV. Finer k-points moved 16 layers' energies by at most 0.02 eV (0.3% on average). The layer is a perfect crystal with at most three molecules in its cell, on a flat face. So small a cell can space the heads unevenly, which overstates a layer's crowding. A real layer has disordered chains, domains and pinholes, and may rebuild the face, as thiolates do on Cu, Ag and Au by binding adatoms. The search started from the stated form of the head, with acidic protons free to move, so another form may be lower. No barrier to forming the layer, or to its falling apart, was calculated. The energies leave out the entropy that a gas loses on binding, and any solvent, so they don't by themselves say which density forms. ", "face": {"name": "bare wurtzite ZnO(10-10)", "made": "The slab was cut from the bulk crystal, with 4 bilayers, of which the lowest 2 are held. Its back is bare and relaxed. It keeps the lattice constants of r²SCAN+rVV10, and was relaxed again in each layer's own cell."}, "molecule": {"formula": "C₃H₆O₂", "smiles": "OC(=O)CC", "R": "ethyl"}, "equation": "R–COOH → RCOO* + H*", "notation": "* marks what is on the face, and a negative energy is downhill from the clean face and the gas. The H* is on one of the face's anions. A tilt is from the face's normal, and the thickness runs from the clean face's highest atom to each molecule's highest, both other than H, and is averaged over the cell's molecules. The change of work function is that of the vacuum level over the face, against that under the slab. It leaves out band bending.", "layers": [{"molecules_per_nm²": 4.47, "area_per_molecule_Å²": 22.3, "molecules_in_the_cell": 3, "k_points": "2×3", "energy_of_the_equation_per_molecule_eV": {"rev-vdW-DF2": -2.08, "r²SCAN+rVV10": -2.26, "optB88-vdW": -2.26, "BEEF-vdW": -1.88}, "energy_per_area_in_rev-vdW-DF2_eV_per_nm²": -9.3, "change_of_work_function_eV": {"rev-vdW-DF2": -0.54, "r²SCAN+rVV10": -0.45, "optB88-vdW": -0.53, "BEEF-vdW": -0.38}, "thickness_Å": 4.5, "each_molecule's_bonds_to_the_face_Å": ["O–Zn 1.92", "O–Zn 1.94", "O–Zn 1.97, O–Zn 2.02"], "packings_relaxed_with_the_potential": 477, "DFT's_other_packings_above_it_eV_per_molecule": [0.0, 0.03]}, {"molecules_per_nm²": 3.98, "area_per_molecule_Å²": 25.1, "molecules_in_the_cell": 2, "k_points": "2×3", "energy_of_the_equation_per_molecule_eV": {"rev-vdW-DF2": -2.19, "r²SCAN+rVV10": -2.38, "optB88-vdW": -2.38, "BEEF-vdW": -2.02}, "energy_per_area_in_rev-vdW-DF2_eV_per_nm²": -8.7, "change_of_work_function_eV": {"rev-vdW-DF2": -0.66, "r²SCAN+rVV10": -0.58, "optB88-vdW": -0.65, "BEEF-vdW": -0.52}, "thickness_Å": 4.3, "each_molecule's_bonds_to_the_face_Å": ["O–Zn 1.94", "O–Zn 1.97, O–Zn 2.03"], "packings_relaxed_with_the_potential": 429, "DFT's_other_packings_above_it_eV_per_molecule": [0.05, 0.05]}, {"molecules_per_nm²": 2.98, "area_per_molecule_Å²": 33.5, "molecules_in_the_cell": 1, "k_points": "3×3", "energy_of_the_equation_per_molecule_eV": {"rev-vdW-DF2": -2.42, "r²SCAN+rVV10": -2.66, "optB88-vdW": -2.62, "BEEF-vdW": -2.26}, "energy_per_area_in_rev-vdW-DF2_eV_per_nm²": -7.2, "change_of_work_function_eV": {"rev-vdW-DF2": -1.15, "r²SCAN+rVV10": -1.1, "optB88-vdW": -1.15, "BEEF-vdW": -1.04}, "thickness_Å": 3.6, "each_molecule's_bonds_to_the_face_Å": ["O–Zn 1.98, O–Zn 2.04"], "packings_relaxed_with_the_potential": 177, "DFT's_other_packings_above_it_eV_per_molecule": [0.02, 0.06]}], "between_the_densities": {"molecules_per_nm²_with_the_lowest_energy_per_molecule": {"rev-vdW-DF2": 2.98, "r²SCAN+rVV10": 2.98, "optB88-vdW": 2.98, "BEEF-vdW": 2.98}, "one_density_is_within_0.05_eV_of_the_lowest_in_every_method": true, "energy_of_each_added_molecule_eV": {"from 2.98 to 3.98 per nm²": {"rev-vdW-DF2": -1.5, "r²SCAN+rVV10": -1.5, "optB88-vdW": -1.7, "BEEF-vdW": -1.3}, "from 3.98 to 4.47 per nm²": {"rev-vdW-DF2": -1.1, "r²SCAN+rVV10": -1.3, "optB88-vdW": -1.3, "BEEF-vdW": -0.8}}, "note": "An added molecule's energy is a small difference between two layers, which magnifies their errors several times."}, "structure_of_one_layer": {"molecules_per_nm²": 4.47, "cell_Å": [[-9.677, 5.196, 0.0], [-3.226, -5.196, 0.0], [0.0, 0.0, 36.0]], "atoms_Å": ["Zn -11.30 0.16 1.34 held", "O -8.07 1.97 1.00 held", "Zn -9.68 2.58 1.82 held", "O -9.68 4.54 1.96 held", "Zn -9.68 5.18 3.88 held", "O -9.67 1.94 3.77 held", "Zn -8.06 2.56 4.68 held", "O -11.29 -0.67 4.76 held", "Zn -11.29 -0.03 6.65", "O -8.05 1.95 6.59", "Zn -9.67 2.57 7.54", "O -9.68 4.56 7.62", "Zn -9.58 5.14 9.55", "O -9.67 1.91 9.39", "Zn -8.12 2.58 10.49", "O -11.26 -0.71 10.47", "Zn -8.07 0.16 1.34 held", "O -4.84 1.97 1.00 held", "Zn -6.45 2.58 1.82 held", "O -9.68 -0.66 1.96 held", "Zn -9.68 -0.02 3.88 held", "O -6.45 1.94 3.77 held", "Zn -4.84 2.56 4.68 held", "O -8.06 -0.67 4.76 held", "Zn -8.08 -0.03 6.64", "O -4.85 1.94 6.61", "Zn -6.46 2.54 7.61", "O -9.67 -0.67 7.59", "Zn -9.76 -0.06 9.48", "O -6.46 1.95 9.52", "Zn -8.08 -2.71 10.56", "O -8.04 -0.68 10.41", "Zn -4.84 0.16 1.34 held", "O -4.84 -3.22 1.00 held", "Zn -6.45 -2.62 1.82 held", "O -6.46 -0.66 1.96 held", "Zn -6.45 -0.02 3.88 held", "O -6.45 -3.26 3.77 held", "Zn -4.84 -2.64 4.68 held", "O -4.84 -0.67 4.76 held", "Zn -4.84 -0.04 6.64", "O -4.85 -3.24 6.61", "Zn -6.47 -2.66 7.60", "O -6.46 -0.67 7.59", "Zn -6.44 -0.01 9.42", "O -6.47 -3.24 9.53", "Zn -4.82 -2.72 10.51", "O -4.84 -0.70 10.38", "Zn -1.62 0.16 1.34 held", "O -11.29 1.97 1.00 held", "Zn -3.23 -2.62 1.82 held", "O -3.23 -0.66 1.96 held", "Zn -3.23 -0.02 3.88 held", "O -3.22 -3.26 3.77 held", "Zn -11.29 2.56 4.68 held", "O -1.61 -0.67 4.76 held", "Zn -1.61 -0.03 6.65", "O -11.30 1.95 6.59", "Zn -3.22 -2.67 7.60", "O -3.23 -0.67 7.61", "Zn -3.21 -0.03 9.46", "O -3.20 -3.25 9.51", "Zn -1.55 -2.68 10.44", "O -1.61 -0.68 10.40", "O -4.80 -2.94 12.42", "C -5.01 -3.97 13.17", "O -5.09 -5.16 12.78", "C -5.17 -3.66 14.65", "C -5.35 -4.90 15.53", "H -6.04 -2.98 14.73", "H -4.30 -3.06 14.95", "H -5.51 -4.61 16.58", "H -6.20 -5.50 15.19", "H -4.46 -5.54 15.48", "O -8.40 -2.80 12.47", "C -8.77 -3.86 13.12", "O -8.75 -5.03 12.67", "C -9.28 -3.62 14.53", "C -9.52 -4.89 15.33", "H -10.21 -3.04 14.41", "H -8.57 -2.94 15.04", "H -8.58 -5.45 15.47", "H -9.94 -4.66 16.32", "H -10.22 -5.56 14.80", "O -11.79 -3.76 12.10", "C -12.96 -3.89 12.62", "O -13.99 -3.25 12.27", "C -13.08 -4.90 13.75", "C -14.52 -5.28 14.08", "H -12.57 -4.46 14.63", "H -12.48 -5.78 13.47", "H -14.54 -6.02 14.90", "H -15.10 -4.40 14.40", "H -15.02 -5.72 13.20", "H -1.68 -0.34 11.41", "H -8.05 -0.23 11.29", "H -4.99 -0.33 11.34"]}, "run_times": ["rev-vdW-DF2 relaxation of a molecule in VASP, with the learned potential PET-MAD-S choosing the steps, 2 runs (11 atoms): 170 to 171 s each on 32 vCPUs (AMD EPYC, Intel Xeon).", "single points of a molecule in VASP, in rev-vdW-DF2, optB88-vdW, BEEF-vdW (11 atoms): 216 s on 32 vCPUs (AMD EPYC).", "single points of a molecule in VASP, in r²SCAN+rVV10 (11 atoms): 245 s on 32 vCPUs (AMD EPYC).", "search over packings with the learned potential PET-MAD-S and D3, 10 runs (70 to 97 atoms): 354 to 1,841 s each on 32 vCPUs (AMD EPYC, Intel Xeon).", "rev-vdW-DF2 relaxation in VASP, with the learned potential PET-MAD-S choosing the steps, 9 runs (64 to 97 atoms): 395 to 862 s each on 32 vCPUs (AMD EPYC, Intel Xeon).", "single points in VASP, in rev-vdW-DF2, optB88-vdW, BEEF-vdW, 3 runs (64 to 97 atoms): 908 to 1,106 s each on 32 vCPUs (AMD EPYC, Intel Xeon).", "single points in VASP, in r²SCAN+rVV10, 6 runs (32 to 97 atoms): 551 to 1,755 s each on 32 vCPUs (AMD EPYC, Intel Xeon).", "single points in VASP, in rev-vdW-DF2, with spin, 2 runs (70 to 97 atoms): 294 to 881 s each on 32 vCPUs (AMD EPYC, Intel Xeon).", "rev-vdW-DF2 relaxation in VASP, with the learned potential PET-MAD-S choosing the steps, 9 runs (32 to 48 atoms): 347 to 1,682 s each on 16 vCPUs (AMD EPYC, Intel Xeon).", "single points in VASP, in rev-vdW-DF2, optB88-vdW, BEEF-vdW, 3 runs (32 to 48 atoms): 689 to 1,126 s each on 16 vCPUs (AMD EPYC, Intel Xeon).", "search over packings with the learned potential PET-MAD-S and D3, 5 runs (43 atoms): 172 to 316 s each on 16 vCPUs (AMD EPYC, Intel Xeon).", "single points in VASP, in rev-vdW-DF2, with spin (43 atoms): 477 s on 16 vCPUs (AMD EPYC)."]}